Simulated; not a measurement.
{"film": "amorphous In–Ga oxide (In:Ga = 3:1)", "defect": "one added F", "series": "Added F atoms in amorphous In–Ga oxide (In:Ga = 3:1), from site to site", "method": "Plane-wave PAW DFT in our DFT code, at the one k-point (¼, ¼, ¼) and at the film's own fixed lattice. r²SCAN found the structures, with the middle of a smooth cutoff at 330 eV in the searches and then at 540 eV. HSE06, DD-PBE0 and HISS are single points at those structures, at 510 eV. DD-PBE0 has 1/ε∞ = 0.255 of exact exchange, by the film's calculated ε∞, and HISS is a double range-separated hybrid. An even number of electrons was relaxed without spin, and then tested for a lower magnetic state in r²SCAN, but not in the hybrids. \"HSE06, relaxed\" is no single point, but has each structure converged again in HSE06. At each charge DFT relaxed starting structures about the site. Where a first round of those gave a form of the wanted sort, with an even number of electrons, a learned potential proposed more. The lowest form of that sort was taken, which needn't be the lowest in the cell. Where hops were searched, it then settled, step by step, into any lower minimum that it reaches with its charge kept, either over less than 0.2 eV or, if that minimum is no hop away, by a way no higher than its lowest hop. The film wasn't annealed about it. Only the ion F⁻ was searched, between the film's atoms or in the place of an O that it pushes out. The first starts lay within about 3.5 Å of the chosen O, and were followed wherever they relaxed to. A hop moves the defect by over 1.5 Å, or changes which anions are bonded to each other. It keeps its charge all the way, and in r²SCAN has a barrier back of at least 0.15 eV. Ways on which the charge leaves for a band weren't aimed at, and don't count. A move of under 2.5 Å counts only if the ion both loses a metal and gains one. Changing places with an O was hardly searched. A hop may only cross the void that it's in, and leaving that can take several times as much, so the lowest doesn't show how mobile it is. A hop's barrier is r²SCAN's highest saddle over the start, with no zero-point energy or correction for images. Where it has several, those within 0.1 eV of that one were tested too, and some lower ones, as where its prefactor is large. Its rate adds the waiting time over any of them that lengthens the wait by a quarter or more in some method. An untested one may still be the slowest. A rate is along that one way, and counts no time in any minimum but the start. A hop's end may fall further. A single hop may be undone, so these aren't the activation energies of diffusion. Climbing-image nudged elastic bands (NEBs) ran towards the likeliest neighbouring minima. A saddle was sought at each hump, and any that converged was relaxed down both sides, until saddles, or NEBs with no hump, joined the two ends, or a few rounds had run. The lowest hops found are given, with each sort of end in turn. Rates are from harmonic transition-state theory with quantum modes and no thermal expansion, times Skodje and Truhlar's tunnelling factor for a parabolic barrier. A prefactor is one saddle's rate divided by exp(−barrier/kT), so it includes the zero-point energy, which the barrier leaves out. Every method's rate has r²SCAN's prefactor, in which any other mode within 15 cm⁻¹ of zero counts as 15. The modes are the whole cell's, at the lower cutoff. Structures and charges are r²SCAN's. A way that was still unjoined after a few rounds of NEBs was dropped, unless those put it under every joined hop, in which case more were run. In, Ga and Zn count as bonded to O, F or N within 2.65, 2.35 and 2.5 Å, and to Cl within 0.35 more. Two anions are bonded within 2.1 Å, or 2.3 with Cl. A metal's count of O leaves out an added O₂. Its bond to O is broken or made if it passes that length by 0.15 Å on both sides.", "film's_making": "The film is modelled by 8 cubic, periodic and stoichiometric cells of 180 atoms, with no surface and no hydrogen of their own. A learned potential cooled each from a melt, at 10 K/ps from 1,900 to 700 K, at no pressure. r²SCAN relaxed the cells to zero pressure, though a cube keeps a shear stress of about 1 GPa, and aged them: it put a vacancy (neutral, and +2) or a proton at each O, or a hydride beside each metal atom, relaxed, undid that and relaxed again, and kept any form that was over 0.04 eV lower with no O–O or metal–metal bond. A wider search can still find lower ones. A sputtered or ALD film isn't made so, and its structure may differ.", "known_errors": "At 14 sites of seven such defects in two compositions, r²SCAN's search was repeated with about twice the starts and paths. Two, of F and Cl in an O's place, found lower starts and hadn't ended. Of the others' 14 lowest barriers, eight stayed within 0.05 eV, and six fell, by 3 to 23%, so a lower hop is often missed. Converged again in cells four times as large, in r²SCAN at the lower cutoff, 13 barriers moved by 0.06 eV (root mean square; 4% of their mean), and one of them by about 20%. Another, which moves 26 atoms, didn't converge there. At the same structures, 94 r²SCAN barriers, none of them O₂'s, differed in VASP by 0.05 eV (root mean square; 4% of their mean), and the oxide ion's by 9%. Against the RPA at the same structures, 131 barriers of F, Cl, N₂ and the oxide ion differed by 8% in r²SCAN, 4% in HSE06, 5% in DD-PBE0 and 14% in HISS (root mean squares, over their mean of 1.3 eV). These defects' prefactors weren't tested, and nor was the harmonic approximation.", "lab_check": "We know of no measured barrier or rate that is surely this defect's, so these values are unchecked.", "cell": {"atoms": "In54 Ga18 O108", "side_Å": 13.26, "film's_density_g/cm³": 6.51}, "site": "cell 4, site 122, an O that was chosen at random, apart from its cell's others", "charges": [{"charge": "−1", "start": {"it_is": "a fluoride ion", "its_anions": [{"atom": "F", "its_metals_(and_how_many_O_each_has)": "Ga at 1.98 Å (5 O), In at 2.24 Å (5 O)", "Bader_charge_e": -0.82}]}, "search": "42 relaxations at neighbouring places, 61 NEBs and 63 saddles, some of which may be the same", "hops": [{"hop": "F moves to another place", "its_move_Å": 3.41, "its_metals": {"kept": "In", "lost": "Ga", "gained": "Ga2"}, "saddles_on_the_way": 3, "at_the_highest": "a rearrangement on the way", "film's_change": {"furthest_move": "F by 3.41 Å", "move_over_0.5_Å": "1 F and 4 O", "bonds_broken": "3 In–O", "bonds_made": "4 In–O"}, "saddle": {"its_unstable_mode_moves_most": "O", "its_anions": [{"atom": "F", "its_metals_(and_how_many_O_each_has)": "In at 2.10 Å (5 O), In at 2.36 Å (6 O)", "Bader_charge_e": -0.81}], "moving_O's_metals": "Ga at 1.84 Å (4 O), Ga at 1.84 Å (4 O)", "atoms_within_3.5_Å_of_the_moving_O_xyz": "O 0.00 0.00 0.00; Ga 1.38 -0.71 0.99; Ga -1.40 1.06 0.57; Ga 1.28 1.88 -1.50; F 1.40 2.07 1.23; In 1.33 -1.50 -2.03; O 2.62 -1.12 -0.33; O -2.84 0.45 -0.45; O 0.69 -2.35 1.58; O -0.54 -0.97 -2.82; O -0.43 1.97 -2.28; O -2.04 0.68 2.27; In -1.20 -2.69 1.13; In -2.36 -1.04 -1.82; O -1.30 2.87 0.52; O 1.95 0.46 -2.55; O 2.11 -0.15 2.52", "imaginary_wavenumber_cm⁻¹": 93}, "end": {"it_is": "a fluoride ion", "its_anions": [{"atom": "F", "its_metals_(and_how_many_O_each_has)": "Ga at 1.97 Å (4 O), Ga at 2.16 Å (4 O), In at 2.48 Å (5 O)", "Bader_charge_e": -0.81}]}, "end_over_the_start_eV": {"r²SCAN": 0.54, "HSE06": 0.49, "DD-PBE0": 0.49, "HISS": 0.42, "HSE06, relaxed": 0.5}, "barrier_eV": {"r²SCAN": 1.14, "HSE06": 1.1, "DD-PBE0": 1.1, "HISS": 1.01, "HSE06, relaxed": 1.11}, "barrier's_range_across_methods": {"eV": 0.13, "percent_of_their_mean": 12}, "zero-point_change_eV": 0.03, "other_saddles_that_slow_it": [{"over_r²SCAN's_highest_eV": {"r²SCAN": -0.01, "HSE06": -0.06, "DD-PBE0": -0.05, "HISS": -0.05}, "imaginary_wavenumber_cm⁻¹": 33, "zero-point_change_eV": 0.04, "prefactor_THz": {"100 °C": 0.21, "250 °C": 0.27, "400 °C": 0.29}}], "rates": {"100 °C": {"prefactor_THz": 0.44, "log10_of_the_rate_per_second": {"r²SCAN": -4.1, "HSE06": -3.4, "DD-PBE0": -3.4, "HISS": -2.1, "HSE06, relaxed": -3.5}, "range_in_decades": 2.0}, "250 °C": {"prefactor_THz": 0.53, "log10_of_the_rate_per_second": {"r²SCAN": 0.4, "HSE06": 0.9, "DD-PBE0": 0.9, "HISS": 1.8, "HSE06, relaxed": 0.8}, "range_in_decades": 1.4}, "400 °C": {"prefactor_THz": 0.57, "log10_of_the_rate_per_second": {"r²SCAN": 2.8, "HSE06": 3.2, "DD-PBE0": 3.3, "HISS": 3.9, "HSE06, relaxed": 3.2}, "range_in_decades": 1.1}}, "notes": ["Its rates count the other saddle given too, while the barrier and the prefactor beside them are those of r²SCAN's highest alone. A height over it is from single points at both saddles, as the search left them, with spin tested only at a narrow gap. Relaxed HSE06 takes HSE06's."]}], "barriers_of_the_other_hops_that_were_found,_in_r²SCAN_at_the_lower_cutoff_eV": [1.25, 1.32, 1.41, 1.48, 2.01, 2.03, 2.49], "notes": ["While its hops were searched, it settled 0.17 eV under the first search's lowest form, in r²SCAN, and they start from there."]}], "note_on_the_runs": "A run of rough relaxations has up to four, with the time of all and the steps of the longest.", "run_times": ["rough r²SCAN relaxations of a search, in our DFT code, 12 runs (181 atoms): 118 to 1,340 s each on 4 vCPUs (AMD EPYC, AMD EPYC 9755, Intel Xeon).", "rough r²SCAN bands, with their saddles and descents, in our DFT code, 61 runs (181 atoms): 393 to 6,763 s each on 4 vCPUs (AMD EPYC, AMD EPYC 9755, Intel Xeon).", "r²SCAN relaxation and single point, in our DFT code, 2 runs (181 atoms): 258 to 349 s each on 8 vCPUs (AMD EPYC 9755).", "single points in HSE06, DD-PBE0, HISS, with the search for lower states, in our DFT code, 3 runs (181 atoms): 40 to 61 s each on one H100.", "HSE06 relaxation and single point, in our DFT code, 2 runs (181 atoms): 22 to 24 s each on one H100.", "the whole cell's rough r²SCAN force constants, by finite differences, in our DFT code, 3 runs (181 atoms): 230 to 260 s each on one H100.", "r²SCAN saddle search and single point, in our DFT code (181 atoms): 371 s on 8 vCPUs (AMD EPYC 9755).", "HSE06 saddle search and single point, in our DFT code (181 atoms): 37 s on one H100.", "single points in r²SCAN, HSE06, DD-PBE0, HISS, with the search for lower states, in our DFT code, 2 runs (181 atoms): 45 to 48 s each on one H100."]}